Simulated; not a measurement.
{"formula": "AgB2O4", "space_group": "I-42d", "property": "band gap", "method": {"name": "HSE06, without phonons or spin–orbit coupling", "program": "dft", "known_error": "We have no test on such magnets, and in our tests on 44 magnetic insulators of 3d metals HSE06 missed the measured gap by 0.7 eV on average."}, "notes": ["HSE06's band edges were sought on its k-mesh, at points where the ground state's bands lie at or near their edges, and where its own levels pointed to a narrower gap. So a place that symmetry doesn't fix is usually taken from those bands, and is only rough.", "Coordinates of k are in the reciprocal axes of the conventional cell.", "The remaining notes are on the crystal's structure and ground state.", "r²SCAN can choose the wrong magnetic order, or give one to a crystal that really has none."], "caution": "The crystal's structure or ground state is in some doubt; see the notes after the results.", "structure": {"cell": {"a": 11.909, "c": 5.828}, "sites": [["Ag", "4a", 0, 0, 0], ["Ag", "8d", 0.4194, 0.25, 0.125], ["B", "8d", 0.9997, 0.25, 0.125], ["B", "16e", 0.1492, 0.6851, 0.4451], ["O", "8d", 0.2448, 0.25, 0.125], ["O", "8d", 0.5944, 0.25, 0.125], ["O", "16e", 0.0694, 0.6685, 0.2531], ["O", "16e", 0.0724, 0.1821, 0.2794]], "relaxed_in": "r²SCAN", "starting_structure": "a guess, made by putting other elements into another crystal's structure, and relaxing or resizing it with learned potentials"}, "values": {"band_gap_eV": 2.02, "gap_type": "direct", "valence_top_at": "near k = (1, 0, 0.18)", "conduction_bottom_at": "near k = (1, 0, 0.18)", "least_direct_gap_eV": 2.02, "sizes_of_the_largest_moments_within_atomic_spheres_μB": {"Ag": 0.54}}, "ground_state": {"method": "r²SCAN", "program": "dft", "energy_above_hull_meV_per_atom": 0, "band_gap_eV": 0.63, "magnetic_order": "ferrimagnetic", "kind_of_order_is_decided_in_this_method": false}, "notes_on_the_results": {"notes": ["Both edges belong to the majority spin.", "The conduction bands are as low at the zone-boundary point k = (1, 0, 0), to within 0.01 eV.", "The remaining notes are on the crystal's structure and ground state.", "The magnetic order is undecided, since the lowest states are too close to rank with confidence."]}, "run_times": {"this_property": ["HSE06 single point with band energies (42 atoms, 24 k-points, bands at 5 k-points, spin-polarised): 2.1 min on 16 vCPUs (AMD EPYC)."]}}